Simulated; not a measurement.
{"series": "Reactions of Ru(MeCp)2 in the gas: abstraction at C–H", "what_changes": "the other molecule", "about": "These values are gathered from the members' own records, and the series may have further members that aren't given here. A pair of members is compared in the methods that have both. The methods disagree on it if two put it in opposite orders, each by more than any stated margin, and it's otherwise too close to tell if one is within that margin. Signs are counted likewise. A percentage is null where the mean size is within the margin. Agreement between methods doesn't show that they're right.", "quantities": [{"quantity": "the reaction's enthalpy at 298 K, in kJ/mol", "methods_and_checks": ["Single points in def2-TZVPD in PySCF, on ωB97X-D3(BJ) structures (or in a few cases ωB97X-V's) that the learned potential OrbMol-v2 proposed, with harmonic thermal terms. Each is one reaction of free molecules in the gas, which was listed by rule, and the pair may react faster in another way. Against measurements on small molecules, ωB97M-V missed three of our five marks. Its reaction enthalpies are off by 7 kJ/mol on average (8%) in 27 cases with no transition metal, which passed, and by 20 (24%) in 14 with one, which missed. Its 16 rates of abstraction are off threefold on average, which passed. Its 12 other rates are off twentyfold, and their changes between like cases by 106%, which missed. The worst are its only two of transition metals: Ti(NMe2)4 with NH3 is ten million times too slow, for no known reason, and Fe(CO)4 with H2, which changes spin, 20,000 times too fast. Its 20 activation energies are off by 7 kJ/mol (42%), which missed. In that order CCSD(T), which lacks that Ti case, is off by 6%, 16%, elevenfold, eightfold and 21%. Four more cases have no calculated rate. Nearly all the rates are of silanes and germanes, and none is of Mo, W, Ru, Rh or Ir, nor of an exchange between centres, a silylation, an addition to an oxo or a transfer of O."], "members": [{"member": "Ru(MeCp)2 + CH3 → Ru(cyclo[C(CH2)CHCHCHCH])(MeCp) + CH4 (MeCp is methylcyclopentadienyl, C6H7)", "ωB97M-V": -48.6, "PW6B95-D3(BJ)": -57.4, "PBE0-D3(BJ)": -52.2, "r²SCAN-D4": -55.4}, {"member": "Ru(MeCp)2 + Cl → Ru(cyclo[C(CH2)CHCHCHCH])(MeCp) + HCl (MeCp is methylcyclopentadienyl, C6H7)", "ωB97M-V": -41.0, "PW6B95-D3(BJ)": -47.0, "PBE0-D3(BJ)": -48.8, "r²SCAN-D4": -63.5}, {"member": "Ru(MeCp)2 + H → Ru(cyclo[C(CH2)CHCHCHCH])(MeCp) + H2 (MeCp is methylcyclopentadienyl, C6H7)", "ωB97M-V": -41.0, "PW6B95-D3(BJ)": -49.2, "PBE0-D3(BJ)": -41.1, "r²SCAN-D4": -64.2}, {"member": "Ru(MeCp)2 + NH2 → Ru(cyclo[C(CH2)CHCHCHCH])(MeCp) + NH3 (MeCp is methylcyclopentadienyl, C6H7)", "ωB97M-V": -56.9, "PW6B95-D3(BJ)": -62.5, "PBE0-D3(BJ)": -60.7, "r²SCAN-D4": -65.5}, {"member": "Ru(MeCp)2 + O → Ru(cyclo[C(CH2)CHCHCHCH])(MeCp) + OH (MeCp is methylcyclopentadienyl, C6H7) (O as a triplet)", "note": "Its own record has doubts.", "ωB97M-V": -39.6, "PW6B95-D3(BJ)": -44.2, "PBE0-D3(BJ)": -48.7, "r²SCAN-D4": -70.3}, {"member": "Ru(MeCp)2 + OH → Ru(cyclo[C(CH2)CHCHCHCH])(MeCp) + H2O (MeCp is methylcyclopentadienyl, C6H7)", "note": "Its own record has doubts.", "ωB97M-V": -99.5, "PW6B95-D3(BJ)": -104.6, "PBE0-D3(BJ)": -104.0, "r²SCAN-D4": -113.8}], "agreement": {"margin": 4.0, "all methods": {"on_each_member's_sign": {"agree": 6, "disagree": 0}, "on_each_pair's_order": {"agree": 6, "disagree": 5, "too_close_to_tell": 4}}, "PW6B95-D3(BJ) against ωB97M-V": {"on_each_member's_sign": {"agree": 6, "disagree": 0}, "on_each_pair's_order": {"agree": 12, "disagree": 0, "too_close_to_tell": 3}, "mean_difference": -6.38, "mean_absolute_difference_as_percent_of_the_mean_size": 11.7, "mean_absolute_difference_in_changes_between_members_as_percent_of_their_mean_size": 8.7}, "PBE0-D3(BJ) against ωB97M-V": {"on_each_member's_sign": {"agree": 6, "disagree": 0}, "on_each_pair's_order": {"agree": 10, "disagree": 0, "too_close_to_tell": 5}, "mean_difference": -4.82, "mean_absolute_difference_as_percent_of_the_mean_size": 8.8, "mean_absolute_difference_in_changes_between_members_as_percent_of_their_mean_size": 16.4}, "r²SCAN-D4 against ωB97M-V": {"on_each_member's_sign": {"agree": 6, "disagree": 0}, "on_each_pair's_order": {"agree": 6, "disagree": 4, "too_close_to_tell": 5}, "mean_difference": -17.7, "mean_absolute_difference_as_percent_of_the_mean_size": 32.5, "mean_absolute_difference_in_changes_between_members_as_percent_of_their_mean_size": 48.3}}}, {"quantity": "the enthalpy of the fastest path's highest saddle over the free reactants at 298 K, in kJ/mol", "methods_and_checks": ["Single points in def2-TZVPD in PySCF, on ωB97X-D3(BJ) structures (or in a few cases ωB97X-V's) that the learned potential OrbMol-v2 proposed, with harmonic thermal terms. Each is one reaction of free molecules in the gas, which was listed by rule, and the pair may react faster in another way. Against measurements on small molecules, ωB97M-V missed three of our five marks. Its reaction enthalpies are off by 7 kJ/mol on average (8%) in 27 cases with no transition metal, which passed, and by 20 (24%) in 14 with one, which missed. Its 16 rates of abstraction are off threefold on average, which passed. Its 12 other rates are off twentyfold, and their changes between like cases by 106%, which missed. The worst are its only two of transition metals: Ti(NMe2)4 with NH3 is ten million times too slow, for no known reason, and Fe(CO)4 with H2, which changes spin, 20,000 times too fast. Its 20 activation energies are off by 7 kJ/mol (42%), which missed. In that order CCSD(T), which lacks that Ti case, is off by 6%, 16%, elevenfold, eightfold and 21%. Four more cases have no calculated rate. Nearly all the rates are of silanes and germanes, and none is of Mo, W, Ru, Rh or Ir, nor of an exchange between centres, a silylation, an addition to an oxo or a transfer of O."], "members": [{"member": "Ru(MeCp)2 + CH3 → Ru(cyclo[C(CH2)CHCHCHCH])(MeCp) + CH4 (MeCp is methylcyclopentadienyl, C6H7)", "ωB97M-V": 43.3, "PW6B95-D3(BJ)": 31.0, "PBE0-D3(BJ)": 26.0, "r²SCAN-D4": 23.7}, {"member": "Ru(MeCp)2 + H → Ru(cyclo[C(CH2)CHCHCHCH])(MeCp) + H2 (MeCp is methylcyclopentadienyl, C6H7)", "ωB97M-V": 33.0, "PW6B95-D3(BJ)": 22.3, "PBE0-D3(BJ)": 19.0, "r²SCAN-D4": 1.6}, {"member": "Ru(MeCp)2 + NH2 → Ru(cyclo[C(CH2)CHCHCHCH])(MeCp) + NH3 (MeCp is methylcyclopentadienyl, C6H7)", "ωB97M-V": 26.9, "PW6B95-D3(BJ)": 17.3, "PBE0-D3(BJ)": 11.0, "r²SCAN-D4": 3.8}, {"member": "Ru(MeCp)2 + O → Ru(cyclo[C(CH2)CHCHCHCH])(MeCp) + OH (MeCp is methylcyclopentadienyl, C6H7) (O as a triplet)", "note": "Its own record has doubts.", "ωB97M-V": 6.0, "PW6B95-D3(BJ)": -8.4, "PBE0-D3(BJ)": -14.6, "r²SCAN-D4": -43.3}, {"member": "Ru(MeCp)2 + OH → Ru(cyclo[C(CH2)CHCHCHCH])(MeCp) + H2O (MeCp is methylcyclopentadienyl, C6H7)", "note": "Its own record has doubts.", "ωB97M-V": -10.9, "PW6B95-D3(BJ)": -21.9, "PBE0-D3(BJ)": -25.7, "r²SCAN-D4": -40.5}], "agreement": {"margin": 4.0, "all methods": {"on_each_member's_sign": {"agree": 2, "disagree": 1, "too_close_to_tell": 2}, "on_each_pair's_order": {"agree": 8, "disagree": 0, "too_close_to_tell": 2}}, "PW6B95-D3(BJ) against ωB97M-V": {"on_each_member's_sign": {"agree": 4, "disagree": 1}, "on_each_pair's_order": {"agree": 10, "disagree": 0}, "mean_difference": -11.6, "mean_absolute_difference_as_percent_of_the_mean_size": 48.3, "mean_absolute_difference_in_changes_between_members_as_percent_of_their_mean_size": 8.3}, "PBE0-D3(BJ) against ωB97M-V": {"on_each_member's_sign": {"agree": 4, "disagree": 1}, "on_each_pair's_order": {"agree": 10, "disagree": 0}, "mean_difference": -16.5, "mean_absolute_difference_as_percent_of_the_mean_size": 68.8, "mean_absolute_difference_in_changes_between_members_as_percent_of_their_mean_size": 11.6}, "r²SCAN-D4 against ωB97M-V": {"on_each_member's_sign": {"agree": 2, "disagree": 1, "too_close_to_tell": 2}, "on_each_pair's_order": {"agree": 8, "disagree": 0, "too_close_to_tell": 2}, "mean_difference": -30.6, "mean_absolute_difference_as_percent_of_the_mean_size": 127.4, "mean_absolute_difference_in_changes_between_members_as_percent_of_their_mean_size": 50.0}}}]}